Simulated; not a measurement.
{"formula": "Sc3Sb2Te", "space_group": "P6_3/mmc", "property": "Bader charges", "method": {"name": "r²SCAN+rVV10, with Bader's analysis of the density", "program": "our DFT code", "known_error": "In our tests on over 100 crystals, our DFT code's and VASP's mean charges of an element differed by 0.01 e in the median, and by about 0.3 e at most, in perchlorates, where our DFT code's match a calculation with all the electrons."}, "notes": ["A Bader charge is not an oxidation state: in a salt it's usually smaller, and in an alloy it also counts how the atoms share the space.", "Our own script averages the atoms' charges, and gives any maximum of the density on a bond between two like atoms of a non-metal or metalloid to those atoms.", "Electrons between the atoms, as in an electride, count as an atom's unless the density has a maximum there.", "The values leave out spin–orbit coupling."], "structure": {"cell": {"a": 4.152, "c": 20.275}, "sites": [["Sc", "2a", 0, 0, 0], ["Sc", "4f", "1/3", "2/3", 0.16], ["Sb", "4f", "1/3", "2/3", 0.5824], ["Te", "2b", 0, 0, 0.25]], "relaxed_in": "r²SCAN+rVV10", "starting_structure": "a guess, made by putting other elements into another crystal's structure, and relaxing or resizing it with learned potentials"}, "values": {"mean_charges_e": {"Sc": 1.57, "Sb": -1.67, "Te": -1.35}, "mean_basin_volumes_Å3": {"Sc": 12.2, "Sb": 37.9, "Te": 38.8}}, "ground_state": {"method": "r²SCAN+rVV10", "program": "our DFT code", "energy_above_hull_meV_per_atom": 0, "magnetic_order": "none"}, "notes_on_the_results": {"notes": ["The remaining notes are on the crystal's structure and ground state.", "An estimate puts this formula's other structure higher. It rests on a stored DFT result in VASP's r²SCAN, shifted by a fit to the scale of our DFT code's r²SCAN+rVV10. Only the shift depends on a structure that a learned potential relaxed."]}, "run_times": {"this_property": ["Our DFT code, r²SCAN+rVV10 single point with Bader charges (12 atoms, 432 k-points): 14 s on 16 vCPUs (AMD EPYC)."]}}